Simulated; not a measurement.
{"material": "P-62m TaN(10-11) on I4₁/a SrWO₄(001)", "family": "metals on semiconductors and insulators", "design": {"substrate": "SrWO4", "film": "TaN", "fit": 1}, "method": "One abrupt interface between two stoichiometric slabs in vacuum, at 0 K, with the film strained to the substrate. Indices are on the axes of each space group's standard setting. Each crystal was relaxed beforehand in r²SCAN+rVV10 in VASP. The learned potential PET-MAD ranked its faces and endings, and with D3 chose the arrangement, and but for magnetic metals and some other magnets set the film's thinning and inner displacements and each slab's far face, which DFT holds as they are. r²SCAN+rVV10 in our DFT code (PAW, 480 eV, dipole correction) relaxed up to 6 Å on each side of the interface, and the same atoms of each slab alone, for up to three pairs of endings. The values are those of the pair with the highest work of separation less the cost of its two cuts, which is the potential's less what the bare slabs gain in DFT. Band edges are those of the unstrained bulk crystals in HSE06, plus any spin–orbit shift from r²SCAN in VASP, lined up by the atoms' potentials in each slab's middle, and followed to the interface along any field there.", "check_against_measurements": {"summary": "The barriers were compared with published measurements on 249 pairs, whatever face was measured and with a pair's two barriers related by its measured gap, and were 0.45 eV off for electrons and 0.53 for holes (root mean square), with the largest misses on wide gaps. Their differences between two substrates under one metal beat predicting none, though for electrons only narrowly without the gaps of over 5 eV, but those between two metals on one substrate didn't: they were 0.44 eV off against 0.38, though 70% of those measured at 0.2 eV or more had the right sign. The works were compared with those of 62 pairs, mostly from liquid drops on ceramics or glass and then raised by 28% (the median by which the solid metals' calculated surface energies exceed their liquids' measured surface tensions), and were 0.76 J/m² too high on average, most of all on nitrides, SiC and diamond, and their differences were worse than predicting none (1.04 against 0.54 J/m²). The dipole is unchecked. Where two metals' barriers were calculated to differ by 0.65 eV or more, the measured difference was typically a third of that, so a ranking of metals is the calculation's, and may not hold in real contacts. The 25 electron barriers that were calculated at 0.6 eV or less, with 1.5 eV or more for holes, were 0.5 eV too low on average. About a fifth of the library was added after this comparison: most of its magnets, ordered alloys and semimetals, every crystal of over 24 atoms, and those with Pr, Nd or a noble gas. Eleven electron barriers with those metals, seven of them Cr's, were then 0.77 eV off, or 0.43 without Cr on BN, which was 2.2 eV too low. Three more were stopped unfinished.", "properties": {"electron barrier": {"bar": "missed, with an error in a change of substrate of 0.63 eV, against a bar of 0.40 and 1.31 for predicting no change", "least_change_taken_as_resolved": "0.65 eV"}, "hole barrier": {"bar": "missed, with an error in a change of substrate of 0.80 eV, against a bar of 0.40 and 1.71 for predicting no change", "least_change_taken_as_resolved": "0.8 eV"}}, "failed": {"a barrier's change between two metals on one substrate": "an error of 0.44 eV, against a bar of 0.40 and 0.38 for predicting no change", "work of separation": "an error in a change of 1.04 J/m², against a bar of 0.45 and 0.54 for predicting no change"}}, "known_limit": "Against measurements of liquid metals on crystals with a gap, this method's works of separation did worse than predicting no change. They are those of ideal, clean faces, and can be many times the measured ones, above all on diamond, SiC and nitrides. Our DFT code often warns that a k-mesh, which is shifted off Γ, lacks the crystal's symmetry. For 107 bulk crystals with that warning, the HSE06 gaps were within 0.1 eV of VASP's. Its effect on the slabs is untested.", "warnings": ["Nothing tests how far the two crystals would react in time, or whether this interface could be grown. Other faces, endings or oxygen contents can give very different values."], "substrate": {"formula": "SrWO4", "space_group": "I4_1/a", "lattice_lengths_A": [5.406, 5.406, 11.843], "face": "(001)", "cells_in_the_ending": 1, "outer_planes_before_relaxing": "O₂, SrW at 1.0 Å, O₂ at 2.0 Å, O₂ at 3.0 Å", "on_the_relaxed_bare_face": "each element's outermost atom lies at a depth of 0.0 Å for O, 0.9 Å for Sr and 1.0 Å for W", "hse06_gap_eV": 5.95, "r2scan_rvv10_gap_without_spin_orbit_coupling_eV": 4.91, "spin_orbit_coupling_included": true, "bare_ionisation_energy_eV": 8.27, "bare_electron_affinity_eV": 2.32}, "film": {"formula": "TaN", "space_group": "P-62m", "lattice_lengths_A": [5.193, 5.193, 2.905], "face": "(10-11)", "cells_in_the_ending": 1, "outer_planes_before_relaxing": "N, Ta at 0.6 Å, TaN at 1.0 Å, Ta at 1.4 Å", "on_the_relaxed_bare_face": "each element's outermost atom lies at a depth of 0.0 Å for N and 0.5 Å for Ta", "note": "The lattice lengths are the unstrained crystal's, and the bare levels the strained film's.", "bare_work_function_eV": 4.01}, "fit": "2 cells of TaN(10-11) on 2 of SrWO₄(001), with [1-210] along [100], in 58.5 Å² and 144 atoms; the film is strained by +4.1% and +1.0% in the plane and −1.1% along its normal", "values": {"electron_barrier_eV": 0.63, "hole_barrier_eV": 5.32, "work_of_separation_J_per_m2": 1.54, "shortest_distance_across_A": 2.04, "interface_dipole_eV": 1.05}, "standard_errors": {}, "definitions": {"electron_barrier_eV": "The substrate's conduction edge less the Fermi level.", "hole_barrier_eV": "The Fermi level less the substrate's valence edge.", "work_of_separation_J_per_m2": "The energy to part the interface into two relaxed slabs, with the film still strained.", "shortest_distance_across_A": "The shortest distance between an atom of the substrate and one of the film.", "interface_dipole_eV": "How far joining raises the film's levels against the substrate's, from where a common vacuum level puts them."}, "search": ["the learned potential PET-MAD, with D3's dispersion, relaxed 32 placings, and has a work of separation of 1.48 J/m² for this one", "SrWO₄ ends, before relaxing and in one cell of its face, in O₂, SrW at 1.0 Å, O₂ at 2.0 Å, O₂ at 3.0 Å", "TaN ends, before relaxing and in one cell of its face, in N, Ta at 0.6 Å, TaN at 1.0 Å, Ta at 1.4 Å"], "other_endings": [], "bonding": "shortest distance across 2.04 Å (Ta–O, the film's atom first); contacts within 1.17 times their covalent radii and 0.7 Å of both atoms' shortest: Ta–O 8.6 per nm² at 2.04–2.55 Å, N–Sr 3.4 per nm² at 2.54–2.78 Å, Ta–W 1.7 per nm² at 3.36 Å", "structure": {"cell_A": [[5.406, 0.0, 0.0], [0.0, 10.812, 0.0], [0.0, 0.0, 46.08]], "symbols": "O O Sr W O O O O Sr W O O O O Sr W O O O O Sr W O O O O Sr W O O O O Sr W O O O O Sr W O O O O Sr W O O O O Sr W O O O O Sr W O O O O Sr W O O O O Sr W O O O O Sr W O O O O Sr W O O N Ta Ta N Ta N N Ta Ta N Ta N N Ta Ta N Ta N N Ta Ta N Ta N N Ta Ta N Ta N N Ta Ta N Ta N N Ta Ta N Ta N N Ta Ta N Ta N N Ta Ta N Ta N N Ta Ta N Ta N", "substrate_atoms": 84, "positions_from_the_learned_potential_A": [[0.85, 4.23, 6.86], [4.55, 1.18, 6.86], [2.7, 2.7, 7.81], [5.4, 0.0, 7.86], [4.11, 4.53, 8.78], [1.29, 0.87, 8.78], [1.27, 3.52, 9.77], [4.13, 1.89, 9.77], [2.7, 5.41, 10.74], [5.4, 2.7, 10.73], [4.63, 3.96, 11.73], [0.78, 1.45, 11.73], [3.48, 1.43, 12.73], [1.93, 3.98, 12.73], [0.0, 0.0, 13.72], [2.7, 2.7, 13.72], [1.43, 1.93, 14.71], [3.98, 3.48, 14.71], [3.98, 0.78, 15.69], [1.43, 4.63, 15.69], [0.0, 2.7, 16.68], [2.7, 0.0, 16.68], [1.93, 1.27, 17.67], [3.48, 4.13, 17.67], [0.78, 4.13, 18.65], [4.63, 1.27, 18.65], [2.7, 2.7, 19.64], [0.0, 0.0, 19.64], [4.13, 4.63, 20.63], [1.27, 0.78, 20.63], [1.23, 3.53, 21.69], [4.17, 1.95, 21.7], [2.66, 5.45, 22.58], [5.37, 2.79, 22.69], [4.57, 4.08, 23.62], [0.89, 1.62, 23.74], [3.48, 1.44, 24.41], [1.83, 4.12, 24.61], [5.33, 10.73, 25.55], [2.36, 2.55, 25.28], [1.12, 1.92, 26.41], [3.59, 3.08, 26.49], [0.85, 9.64, 6.86], [4.55, 6.59, 6.86], [2.7, 8.11, 7.81], [5.4, 5.41, 7.86], [4.11, 9.94, 8.78], [1.29, 6.28, 8.78], [1.27, 8.92, 9.77], [4.13, 7.3, 9.77], [2.7, 0.0, 10.74], [5.4, 8.11, 10.73], [4.63, 9.36, 11.73], [0.78, 6.86, 11.73], [3.48, 6.84, 12.73], [1.93, 9.38, 12.73], [0.0, 5.41, 13.72], [2.7, 8.11, 13.72], [1.43, 7.33, 14.71], [3.98, 8.89, 14.71], [3.98, 6.18, 15.69], [1.43, 10.04, 15.69], [0.0, 8.11, 16.68], [2.7, 5.41, 16.68], [1.93, 6.68, 17.67], [3.48, 9.54, 17.67], [0.78, 9.54, 18.65], [4.63, 6.68, 18.65], [2.7, 8.11, 19.64], [0.0, 5.41, 19.64], [4.13, 10.04, 20.63], [1.27, 6.18, 20.63], [1.36, 8.84, 21.65], [4.07, 7.35, 21.69], [2.72, 10.76, 22.57], [0.03, 8.09, 22.57], [4.78, 9.42, 23.55], [0.73, 6.83, 23.62], [3.38, 7.08, 25.43], [2.38, 9.76, 25.07], [5.37, 5.58, 25.7], [2.64, 8.45, 26.28], [0.84, 7.95, 26.42], [4.12, 9.32, 27.26], [1.54, 7.05, 39.22], [0.56, 8.68, 38.62], [3.17, 0.18, 38.37], [1.16, 10.77, 38.47], [3.24, 7.38, 38.02], [4.23, 9.41, 37.53], [1.58, 8.54, 36.89], [0.51, 10.39, 36.38], [0.48, 7.03, 36.0], [3.81, 7.06, 36.0], [3.22, 9.14, 35.61], [4.28, 0.18, 35.06], [1.58, 10.14, 34.52], [3.22, 6.61, 33.98], [0.49, 8.68, 33.59], [3.81, 8.68, 33.58], [3.21, 10.75, 33.18], [1.58, 7.23, 32.67], [1.58, 0.95, 32.1], [3.21, 8.23, 31.56], [0.47, 10.31, 31.16], [3.8, 10.28, 31.13], [0.5, 6.98, 30.8], [1.55, 8.85, 30.23], [4.23, 7.94, 29.65], [3.12, 9.86, 29.09], [0.48, 1.0, 28.84], [1.12, 6.51, 28.82], [0.49, 8.52, 28.37], [1.39, 10.34, 27.87], [4.24, 1.64, 39.22], [3.27, 3.28, 38.62], [0.47, 5.59, 38.37], [3.87, 5.36, 38.47], [0.54, 1.98, 38.02], [1.53, 4.0, 37.53], [4.28, 3.13, 36.89], [3.21, 4.98, 36.38], [3.18, 1.63, 36.0], [1.11, 1.66, 36.0], [0.52, 3.74, 35.61], [1.58, 5.59, 35.06], [4.28, 4.74, 34.52], [0.52, 1.2, 33.98], [3.2, 3.27, 33.59], [1.11, 3.27, 33.58], [0.51, 5.35, 33.19], [4.28, 1.8, 32.65], [4.28, 6.37, 32.12], [0.53, 2.8, 31.55], [3.19, 4.89, 31.2], [1.12, 4.89, 31.2], [3.23, 1.54, 30.75], [4.3, 3.41, 30.28], [1.57, 2.57, 29.62], [0.53, 4.55, 29.2], [3.12, 6.42, 28.83], [3.88, 1.11, 28.72], [3.28, 3.3, 28.47], [4.28, 5.06, 28.01]], "relaxed_positions_A": [[0.85, 4.23, 6.86], [4.55, 1.18, 6.86], [2.7, 2.7, 7.81], [5.4, 0.0, 7.86], [4.11, 4.53, 8.78], [1.29, 0.87, 8.78], [1.27, 3.52, 9.77], [4.13, 1.89, 9.77], [2.7, 5.41, 10.74], [5.4, 2.7, 10.73], [4.63, 3.96, 11.73], [0.78, 1.45, 11.73], [3.48, 1.43, 12.73], [1.93, 3.98, 12.73], [0.0, 0.0, 13.72], [2.7, 2.7, 13.72], [1.43, 1.93, 14.71], [3.98, 3.48, 14.71], [3.98, 0.78, 15.69], [1.43, 4.63, 15.69], [0.0, 2.7, 16.68], [2.7, 0.0, 16.68], [1.93, 1.27, 17.67], [3.48, 4.13, 17.67], [0.78, 4.13, 18.65], [4.63, 1.27, 18.65], [2.7, 2.7, 19.64], [0.0, 0.0, 19.64], [4.13, 4.63, 20.63], [1.27, 0.78, 20.63], [1.23, 3.52, 21.66], [4.19, 1.94, 21.63], [2.66, 5.45, 22.65], [5.37, 2.78, 22.67], [4.58, 4.1, 23.56], [0.89, 1.61, 23.72], [3.52, 1.49, 24.29], [1.81, 4.09, 24.58], [5.34, 10.77, 25.5], [2.42, 2.54, 25.27], [1.26, 1.82, 26.44], [3.74, 3.01, 26.39], [0.85, 9.64, 6.86], [4.55, 6.59, 6.86], [2.7, 8.11, 7.81], [5.4, 5.41, 7.86], [4.11, 9.94, 8.78], [1.29, 6.28, 8.78], [1.27, 8.92, 9.77], [4.13, 7.3, 9.77], [2.7, 0.0, 10.74], [5.4, 8.11, 10.73], [4.63, 9.36, 11.73], [0.78, 6.86, 11.73], [3.48, 6.84, 12.73], [1.93, 9.38, 12.73], [0.0, 5.41, 13.72], [2.7, 8.11, 13.72], [1.43, 7.33, 14.71], [3.98, 8.89, 14.71], [3.98, 6.18, 15.69], [1.43, 10.04, 15.69], [0.0, 8.11, 16.68], [2.7, 5.41, 16.68], [1.93, 6.68, 17.67], [3.48, 9.54, 17.67], [0.78, 9.54, 18.65], [4.63, 6.68, 18.65], [2.7, 8.11, 19.64], [0.0, 5.41, 19.64], [4.13, 10.04, 20.63], [1.27, 6.18, 20.63], [1.33, 8.86, 21.57], [4.07, 7.34, 21.64], [2.7, 10.76, 22.62], [0.02, 8.11, 22.53], [4.77, 9.43, 23.51], [0.74, 6.86, 23.57], [3.4, 7.11, 25.31], [2.29, 9.8, 24.99], [5.42, 5.58, 25.73], [2.65, 8.46, 26.17], [0.86, 7.92, 26.33], [4.11, 9.33, 27.15], [1.53, 7.08, 39.12], [0.56, 8.71, 38.53], [3.17, 0.21, 38.27], [1.16, 10.79, 38.37], [3.24, 7.41, 37.92], [4.23, 9.44, 37.44], [1.58, 8.56, 36.79], [0.5, 10.41, 36.29], [0.47, 7.06, 35.9], [3.81, 7.09, 35.9], [3.22, 9.17, 35.52], [4.28, 0.21, 34.96], [1.58, 10.17, 34.42], [3.22, 6.63, 33.88], [0.49, 8.71, 33.49], [3.81, 8.7, 33.49], [3.21, 10.77, 33.08], [1.57, 7.24, 32.57], [1.58, 0.98, 32.02], [3.2, 8.24, 31.45], [0.48, 10.32, 31.08], [3.8, 10.3, 31.05], [0.5, 7.0, 30.71], [1.55, 8.83, 30.14], [4.23, 7.96, 29.55], [3.14, 9.89, 29.01], [0.51, 1.02, 28.73], [1.09, 6.51, 28.74], [0.51, 8.52, 28.3], [1.42, 10.28, 27.8], [4.24, 1.67, 39.12], [3.26, 3.3, 38.53], [0.47, 5.62, 38.27], [3.86, 5.39, 38.37], [0.54, 2.0, 37.92], [1.52, 4.03, 37.44], [4.28, 3.16, 36.79], [3.21, 5.01, 36.29], [3.18, 1.65, 35.9], [1.1, 1.68, 35.9], [0.52, 3.76, 35.52], [1.58, 5.61, 34.96], [4.28, 4.76, 34.42], [0.51, 1.23, 33.88], [3.19, 3.3, 33.49], [1.11, 3.3, 33.49], [0.5, 5.37, 33.1], [4.28, 1.82, 32.55], [4.27, 6.39, 32.03], [0.52, 2.83, 31.46], [3.19, 4.9, 31.13], [1.11, 4.91, 31.12], [3.23, 1.56, 30.65], [4.29, 3.42, 30.19], [1.59, 2.58, 29.56], [0.53, 4.52, 29.1], [3.12, 6.39, 28.77], [3.89, 1.1, 28.66], [3.3, 3.3, 28.36], [4.31, 5.04, 27.94]], "largest_force_eV_per_A": 0.049}, "run_times": ["structure search with the learned potential PET-MAD and D3 (144 atoms): 372 s on 16 vCPUs (AMD EPYC).", "r²SCAN+rVV10 potentials and edges of a bulk crystal in our DFT code (12 atoms): 6 s on 16 vCPUs (AMD EPYC).", "HSE06 band edges of a bulk crystal in our DFT code (12 atoms): 15 s on 16 vCPUs (Intel Xeon).", "r²SCAN+rVV10 relaxation of a slab in our DFT code, 3 runs (60 to 144 atoms): 176 to 1,189 s each on 16 vCPUs (Intel Xeon).", "r²SCAN+rVV10 single point of a slab in our DFT code, 3 runs (60 to 144 atoms): 86 to 575 s each on 16 vCPUs (Intel Xeon)."]}